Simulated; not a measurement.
{"material": "Pa-3 MgTe₂(110) on P4mm BaTiO₃(110)", "family": "junctions of semiconductors and insulators", "design": {"substrate": "BaTiO3", "film": "MgTe2", "fit": 1}, "method": "One abrupt interface between two stoichiometric slabs in vacuum, at 0 K, with the film strained to the substrate. Indices are on the axes of each space group's standard setting. Each crystal was relaxed beforehand in r²SCAN+rVV10 in VASP. The learned potential PET-MAD ranked its faces and endings, and with D3 chose the arrangement, and but for magnetic metals and some other magnets set the film's thinning and inner displacements and each slab's far face, which DFT holds as they are. r²SCAN+rVV10 in our DFT code (PAW, 480 eV, dipole correction) relaxed up to 6 Å on each side of the interface, and the same atoms of each slab alone, for up to three pairs of endings. The values are those of the pair with the highest work of separation less the cost of its two cuts, which is the potential's less what the bare slabs gain in DFT. Band edges are those of the unstrained bulk crystals in HSE06, plus any spin–orbit shift from r²SCAN in VASP, lined up by the atoms' potentials in each slab's middle, and followed to the interface along any field there.", "check_against_measurements": {"summary": "The valence offsets were compared with published measurements on 103 pairs, whatever face was measured, and the conduction offsets on 40, many of them derived from measured gaps. They were 0.91 and 0.93 eV off (root mean square). Half of the valence offsets were within 0.38 eV, but 19 missed by over 1 eV, and the worst by 3.9 eV. Sorted afterwards, those with a face that is said to be made neutral by a partly filled plane, or with a warning of a field, did no better than predicting no change, and those with a gap of over 6 eV were about 1.2 eV off. The work and the dipole are unchecked. About a fifth of the library was added after this comparison: most of its magnets, ordered alloys and semimetals, every crystal of over 24 atoms, and those with Pr, Nd or a noble gas.", "properties": {"valence offset": {"bar": "missed, with a mean error in a change of 0.92 eV, against a bar of 0.35 and 1.76 for predicting no change", "least_change_taken_as_resolved": "0.95 eV"}, "conduction offset": {"bar": "missed, with a mean error in a change of 0.70 eV, against a bar of 0.35 and 1.42 for predicting no change", "least_change_taken_as_resolved": "0.95 eV"}}}, "warnings": ["Nothing tests how far the two crystals would react in time, or whether this interface could be grown. Other faces, endings or oxygen contents can give very different values."], "caution": "Some of these results are doubtful; see the notes after them.", "substrate": {"formula": "BaTiO3", "space_group": "P4mm", "lattice_lengths_A": [3.976, 3.976, 4.038], "face": "(110)", "cells_in_the_ending": 1, "outer_planes_before_relaxing": "O, BaTiO at 1.4 Å, O₂ at 2.8 Å (the cut goes through a plane of O₂, and leaves it partly filled, with O)", "on_the_relaxed_bare_face": "each element's outermost atom lies at a depth of 0.0 Å for O, 1.0 Å for Ba and 1.2 Å for Ti", "hse06_gap_eV": 3.28, "r2scan_rvv10_gap_without_spin_orbit_coupling_eV": 2.21, "spin_orbit_coupling_included": true, "bare_ionisation_energy_eV": 6.91, "bare_electron_affinity_eV": 3.62}, "film": {"formula": "MgTe2", "space_group": "Pa-3", "lattice_lengths_A": [7.043, 7.043, 7.043], "face": "(110)", "cells_in_the_ending": 1, "outer_planes_before_relaxing": "Te, Mg₂Te₂ at 1.1 Å, Te₂ at 2.4 Å (the cut goes through a plane of Te₂, and leaves it partly filled, with Te)", "on_the_relaxed_bare_face": "each element's outermost atom lies at a depth of 0.0 Å for Te and 1.5 Å for Mg", "note": "The lattice lengths are the unstrained crystal's, and the bare levels the strained film's.", "hse06_gap_eV": 1.74, "r2scan_rvv10_gap_without_spin_orbit_coupling_eV": 1.33, "spin_orbit_coupling_included": true, "bare_ionisation_energy_eV": 5.38, "bare_electron_affinity_eV": 3.63}, "fit": "1 cell of MgTe₂(110) on 3 of BaTiO₃(110), with [001] along [1-11], in 68.1 Å² and 159 atoms; the film is strained by −0.7% and −2.2% in the plane and +1.1% along its normal", "values": {"valence_offset_eV": 2.34, "conduction_offset_eV": 0.8, "work_of_separation_J_per_m2": 1.0, "shortest_distance_across_A": 1.92, "interface_dipole_eV": 0.81, "alignment": "staggered (type II), with the lower conduction edge in BaTiO₃ and the higher valence edge in MgTe₂"}, "standard_errors": {}, "definitions": {"valence_offset_eV": "The film's valence edge less the substrate's.", "conduction_offset_eV": "The film's conduction edge less the substrate's.", "work_of_separation_J_per_m2": "The energy to part the interface into two relaxed slabs, with the film still strained.", "shortest_distance_across_A": "The shortest distance between an atom of the substrate and one of the film.", "interface_dipole_eV": "How far joining raises the film's levels against the substrate's, from where a common vacuum level puts them."}, "search": ["the learned potential PET-MAD, with D3's dispersion, relaxed 32 placings, and has a work of separation of 1.03 J/m² for this one", "BaTiO₃ ends, before relaxing and in one cell of its face, in O, BaTiO at 1.4 Å, O₂ at 2.8 Å (the cut goes through a plane of O₂, and leaves it partly filled, with O)", "MgTe₂ ends, before relaxing and in one cell of its face, in Te, Mg₂Te₂ at 1.1 Å, Te₂ at 2.4 Å (the cut goes through a plane of Te₂, and leaves it partly filled, with Te)"], "other_endings": [], "bonding": "shortest distance across 1.92 Å (Mg–O, the film's atom first); contacts within 1.17 times their covalent radii and 0.7 Å of both atoms' shortest: Mg–O 2.9 per nm² at 1.92–1.94 Å, Te–Ti 1.5 per nm² at 2.95 Å, Te–Ba 7.3 per nm² at 3.49–4.06 Å", "structure": {"cell_A": [[4.038, 5.623, 0.0], [-8.076, 5.623, 0.0], [0.0, 0.0, 56.0]], "symbols": "O Ba Ti O O O Ba Ti O O O Ba Ti O O O Ba Ti O O O Ba Ti O O O Ba Ti O O O Ba Ti O O O Ba Ti O O O Ba Ti O O O Ba Ti O O O Ba Ti O O O Ba Ti O O O Ba Ti O O O Ba Ti O O O Ba Ti O O O Ba Ti O O O Ba Ti O O O Ba Ti O O O Ba Ti O O O Ba Ti O O O Ba Ti O O Te Mg Mg Te Te Te Te Mg Mg Te Te Te Te Mg Mg Te Te Te Te Mg Mg Te Te Te Te Mg Mg Te Te Te Te Mg Mg Te Te Te Te Mg Mg Te Te Te Te Mg Mg Te Te Te Te Mg Mg Te Te Te", "substrate_atoms": 105, "positions_from_the_learned_potential_A": [[-2.06, 7.02, 6.66], [-4.04, 5.62, 7.68], [-1.98, 8.22, 7.93], [-4.11, 2.93, 7.85], [-6.12, 4.35, 9.17], [-2.05, 7.08, 9.33], [-4.02, 8.41, 10.68], [-1.93, 5.54, 10.64], [-0.09, 5.61, 10.64], [-2.06, 7.03, 12.07], [-2.06, 9.84, 12.07], [-4.03, 5.62, 13.47], [-1.95, 8.43, 13.47], [-0.08, 8.43, 13.47], [-2.06, 9.84, 14.88], [-2.06, 7.03, 14.88], [-4.03, 8.43, 16.28], [-1.95, 5.62, 16.28], [-0.08, 5.62, 16.28], [-2.06, 7.03, 17.69], [-2.06, 9.84, 17.69], [-4.03, 5.62, 19.09], [-1.95, 8.43, 19.09], [-0.08, 8.43, 19.09], [-2.07, 9.83, 20.52], [-2.06, 7.02, 20.47], [-4.04, 8.44, 21.88], [-1.93, 5.67, 21.84], [-0.1, 5.64, 21.93], [-2.11, 7.05, 23.19], [-6.14, 4.34, 23.34], [-4.0, 5.55, 24.82], [-2.01, 8.23, 24.7], [-0.12, 8.44, 24.65], [-2.16, 6.94, 25.83], [-6.1, 7.02, 6.66], [-4.04, 11.24, 7.68], [-6.02, 8.22, 7.93], [-4.11, 8.55, 7.85], [1.96, 4.35, 9.17], [-6.09, 7.08, 9.33], [0.02, 2.79, 10.68], [-5.97, 5.54, 10.64], [-4.13, 5.61, 10.64], [-6.1, 7.03, 12.07], [1.97, 4.22, 12.07], [-8.06, 5.62, 13.47], [-5.99, 8.43, 13.47], [-4.12, 8.43, 13.47], [1.97, 4.22, 14.88], [-6.1, 7.03, 14.88], [0.01, 2.81, 16.28], [-5.99, 5.62, 16.28], [-4.12, 5.62, 16.28], [-6.1, 7.03, 17.69], [1.97, 4.22, 17.69], [-8.06, 5.62, 19.09], [-5.99, 8.43, 19.09], [-4.12, 8.43, 19.09], [1.97, 4.24, 20.56], [-6.11, 7.06, 20.48], [0.02, 2.81, 21.87], [-5.97, 5.54, 21.92], [-4.12, 5.6, 21.91], [-6.07, 7.04, 23.29], [1.93, 4.3, 23.43], [0.0, 0.01, 24.8], [-5.97, 8.28, 24.6], [-4.13, 8.54, 24.62], [-6.01, 7.18, 26.08], [1.97, 7.02, 6.66], [-0.0, 5.62, 7.68], [-1.98, 2.59, 7.93], [-0.07, 2.93, 7.85], [-2.08, 4.35, 9.17], [-2.05, 1.46, 9.33], [0.02, 8.41, 10.68], [2.1, 5.54, 10.64], [3.95, 5.61, 10.64], [1.97, 7.03, 12.07], [-2.06, 4.22, 12.07], [0.01, 5.62, 13.47], [-1.95, 2.81, 13.47], [-0.08, 2.81, 13.47], [-2.06, 4.22, 14.88], [1.97, 7.03, 14.88], [-4.03, 2.81, 16.28], [2.09, 5.62, 16.28], [3.95, 5.62, 16.28], [1.97, 7.03, 17.69], [-2.06, 4.22, 17.69], [0.01, 5.62, 19.09], [-1.95, 2.81, 19.09], [-0.08, 2.81, 19.09], [-2.06, 4.23, 20.51], [-2.07, 1.44, 20.55], [-4.01, 2.81, 21.91], [2.08, 5.6, 21.98], [3.93, 5.65, 21.96], [1.96, 6.98, 23.49], [-2.04, 4.26, 23.33], [-0.04, 5.66, 24.9], [-1.91, 2.97, 24.6], [-0.04, 2.78, 24.66], [-1.95, 3.94, 26.14], [-3.77, 8.1, 49.34], [-1.18, 3.58, 47.7], [-5.21, 6.29, 47.79], [0.49, 7.62, 48.17], [1.26, 4.95, 48.26], [-2.86, 9.65, 47.21], [-2.78, 5.61, 46.65], [2.8, 4.82, 45.73], [-1.07, 7.76, 45.67], [-5.87, 7.66, 45.46], [-0.54, 1.97, 45.52], [-3.62, 4.21, 44.39], [0.4, 5.63, 44.23], [-5.2, 6.25, 43.08], [-1.16, 3.44, 43.09], [-3.65, 10.35, 43.08], [-2.7, 7.77, 43.08], [1.31, 6.9, 41.95], [1.31, 2.69, 41.7], [-1.16, 7.65, 40.56], [2.88, 4.85, 40.56], [-1.8, 4.82, 40.56], [-4.55, 4.87, 40.57], [0.41, 1.38, 39.43], [-3.63, 8.41, 39.18], [-1.16, 3.44, 38.04], [-5.2, 6.25, 38.05], [0.38, 7.54, 38.04], [1.34, 4.96, 38.04], [-2.73, 9.72, 36.92], [-2.73, 5.5, 36.66], [2.88, 4.84, 35.53], [-1.16, 7.66, 35.53], [-5.83, 7.63, 35.53], [-0.52, 2.06, 35.53], [-3.63, 4.19, 34.4], [0.41, 5.6, 34.14], [-5.2, 6.25, 33.01], [-1.16, 3.44, 33.02], [-3.65, 10.35, 33.01], [-2.7, 7.77, 33.01], [1.35, 6.86, 31.89], [1.29, 2.7, 31.63], [-1.06, 7.64, 30.52], [2.91, 4.76, 30.48], [-1.83, 4.85, 30.5], [-4.58, 4.94, 30.57], [0.16, 1.46, 29.42], [-3.52, 8.32, 29.1], [-1.42, 3.56, 27.95], [-5.62, 6.8, 27.91], [0.34, 7.41, 28.01], [1.56, 4.87, 27.89], [-2.06, 9.73, 27.24]], "relaxed_positions_A": [[-2.06, 7.02, 6.66], [-4.04, 5.62, 7.68], [-1.98, 8.22, 7.93], [-4.11, 2.93, 7.85], [-6.12, 4.35, 9.17], [-2.05, 7.08, 9.33], [-4.02, 8.41, 10.68], [-1.93, 5.54, 10.64], [-0.09, 5.61, 10.64], [-2.06, 7.03, 12.07], [-2.06, 9.84, 12.07], [-4.03, 5.62, 13.47], [-1.95, 8.43, 13.47], [-0.08, 8.43, 13.47], [-2.06, 9.84, 14.88], [-2.06, 7.03, 14.88], [-4.03, 8.43, 16.28], [-1.95, 5.62, 16.28], [-0.08, 5.62, 16.28], [-2.06, 7.03, 17.69], [-2.06, 9.84, 17.69], [-4.03, 5.62, 19.09], [-1.95, 8.43, 19.09], [-0.08, 8.43, 19.09], [-2.07, 9.83, 20.51], [-2.06, 7.03, 20.46], [-4.05, 8.44, 21.88], [-1.94, 5.67, 21.84], [-0.1, 5.65, 21.91], [-2.11, 7.06, 23.17], [-6.13, 4.35, 23.34], [-4.01, 5.56, 24.85], [-1.99, 8.24, 24.69], [-0.1, 8.44, 24.62], [-2.14, 6.95, 25.82], [-6.1, 7.02, 6.66], [-4.04, 11.24, 7.68], [-6.02, 8.22, 7.93], [-4.11, 8.55, 7.85], [1.96, 4.35, 9.17], [-6.09, 7.08, 9.33], [0.02, 2.79, 10.68], [-5.97, 5.54, 10.64], [-4.13, 5.61, 10.64], [-6.1, 7.03, 12.07], [1.97, 4.22, 12.07], [-8.06, 5.62, 13.47], [-5.99, 8.43, 13.47], [-4.12, 8.43, 13.47], [1.97, 4.22, 14.88], [-6.1, 7.03, 14.88], [0.01, 2.81, 16.28], [-5.99, 5.62, 16.28], [-4.12, 5.62, 16.28], [-6.1, 7.03, 17.69], [1.97, 4.22, 17.69], [-8.06, 5.62, 19.09], [-5.99, 8.43, 19.09], [-4.12, 8.43, 19.09], [1.97, 4.23, 20.54], [-6.11, 7.05, 20.48], [0.02, 2.81, 21.88], [-5.97, 5.55, 21.92], [-4.12, 5.61, 21.9], [-6.07, 7.05, 23.27], [1.93, 4.3, 23.41], [0.01, 0.02, 24.78], [-5.98, 8.28, 24.6], [-4.14, 8.53, 24.61], [-6.02, 7.17, 26.06], [1.97, 7.02, 6.66], [-0.0, 5.62, 7.68], [-1.98, 2.59, 7.93], [-0.07, 2.93, 7.85], [-2.08, 4.35, 9.17], [-2.05, 1.46, 9.33], [0.02, 8.41, 10.68], [2.1, 5.54, 10.64], [3.95, 5.61, 10.64], [1.97, 7.03, 12.07], [-2.06, 4.22, 12.07], [0.01, 5.62, 13.47], [-1.95, 2.81, 13.47], [-0.08, 2.81, 13.47], [-2.06, 4.22, 14.88], [1.97, 7.03, 14.88], [-4.03, 2.81, 16.28], [2.09, 5.62, 16.28], [3.95, 5.62, 16.28], [1.97, 7.03, 17.69], [-2.06, 4.22, 17.69], [0.01, 5.62, 19.09], [-1.95, 2.81, 19.09], [-0.08, 2.81, 19.09], [-2.06, 4.23, 20.49], [-2.07, 1.44, 20.54], [-4.01, 2.81, 21.91], [2.08, 5.61, 21.98], [3.93, 5.64, 21.95], [1.96, 6.98, 23.46], [-2.04, 4.27, 23.32], [-0.04, 5.64, 24.88], [-1.94, 2.97, 24.6], [-0.06, 2.77, 24.65], [-1.95, 3.96, 26.12], [-3.76, 8.07, 49.38], [-1.17, 3.55, 47.74], [-5.2, 6.26, 47.84], [0.51, 7.59, 48.22], [1.28, 4.92, 48.31], [-2.84, 9.62, 47.26], [-2.76, 5.58, 46.7], [2.81, 4.79, 45.77], [-1.06, 7.73, 45.72], [-5.85, 7.63, 45.51], [-0.52, 1.94, 45.57], [-3.61, 4.18, 44.44], [0.42, 5.6, 44.28], [-5.18, 6.22, 43.13], [-1.14, 3.41, 43.13], [-3.64, 10.32, 43.13], [-2.69, 7.74, 43.13], [1.32, 6.87, 42.0], [1.32, 2.66, 41.74], [-1.14, 7.62, 40.61], [2.89, 4.82, 40.61], [-1.78, 4.79, 40.61], [-4.54, 4.84, 40.61], [0.42, 1.35, 39.48], [-3.61, 8.38, 39.23], [-1.14, 3.41, 38.09], [-5.18, 6.22, 38.1], [0.4, 7.51, 38.09], [1.35, 4.93, 38.09], [-2.71, 9.69, 36.96], [-2.71, 5.47, 36.71], [2.89, 4.81, 35.58], [-1.15, 7.63, 35.57], [-5.82, 7.6, 35.57], [-0.5, 2.03, 35.58], [-3.62, 4.16, 34.45], [0.42, 5.57, 34.19], [-5.18, 6.22, 33.06], [-1.14, 3.41, 33.06], [-3.64, 10.32, 33.06], [-2.69, 7.74, 33.06], [1.37, 6.83, 31.93], [1.31, 2.67, 31.66], [-1.04, 7.62, 30.56], [2.94, 4.71, 30.51], [-1.8, 4.81, 30.51], [-4.55, 4.93, 30.59], [0.16, 1.44, 29.47], [-3.5, 8.26, 29.07], [-1.41, 3.55, 27.95], [-5.66, 6.82, 27.91], [0.38, 7.36, 27.98], [1.56, 4.81, 27.88], [-2.08, 9.74, 27.24]], "largest_force_eV_per_A": 0.029}, "notes_on_the_results": {"warnings": ["BaTiO₃'s bare levels, and so the dipole, are those of its partly filled plane, and may be far from a real surface's. So may the line-up, where the crystals hardly bond.", "MgTe₂'s bare levels, and so the dipole, are those of its partly filled plane, and may be far from a real surface's. So may the line-up, where the crystals hardly bond.", "The joined cell has rearranged, moving an atom of O in BaTiO₃ by 2.5 Å, and another search could end elsewhere."]}, "run_times": ["structure search with the learned potential PET-MAD and D3 (159 atoms): 588 s on 16 vCPUs (AMD EPYC).", "r²SCAN+rVV10 potentials and edges of a bulk crystal in our DFT code, 2 runs (5 to 12 atoms): 6 to 7 s each on 16 vCPUs (AMD EPYC, Intel Xeon).", "HSE06 band edges of a bulk crystal in our DFT code, 2 runs (5 to 12 atoms): 14 to 18 s each on 16 vCPUs (AMD EPYC, Intel Xeon).", "r²SCAN+rVV10 relaxation of a slab in our DFT code, 3 runs (54 to 159 atoms): 60 to 738 s each on 16 vCPUs (AMD EPYC, Intel Xeon).", "r²SCAN+rVV10 single point of a slab in our DFT code, 3 runs (54 to 159 atoms): 49 to 310 s each on 16 vCPUs (AMD EPYC)."]}